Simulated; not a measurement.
{"subject": "a clean grain boundary", "material": "CoSi (B20)", "boundary": "Σ5 (201) twin boundary", "method": "Plane-wave PAW DFT in our DFT code, at 0 K, without vibrations or spin–orbit coupling, with r²SCAN from a ferromagnetic start, as it made the boundary magnetic. The cell is a periodic bicrystal of 96 atoms, with two equivalent boundaries about 12 Å apart. r²SCAN relaxed its atoms (to 0.01 eV/Å, from a shaken start in place of the program's test for saddles) and its third vector, with the other two held at r²SCAN's bulk lattice. The boundary's energy is the bicrystal's excess over the perfect crystal, on the same k-points in the plane. The work of separation is the energy to part one boundary into two faces in the same repeat, so it has no plastic work and no larger reconstruction. The faces are as the cut leaves them, and may keep part of the boundary. They may also be rough, or rebuild within that repeat as they relax. r²SCAN relaxed the faces on a coarser mesh, and their energy is on the bicrystal's. The values in PBEsol and RPBE are single points on r²SCAN's structures, scaled evenly to each method's own bulk volume. The bicrystal's mesh has 80 k-points, a Gaussian smearing of 0.15 eV is extrapolated to none, and the smooth cutoff's middle is 510 eV in r²SCAN, 450 eV in PBEsol and 450 eV in RPBE. The search for lower electronic states was on for these energies.", "search": "Potentials only proposed the structures. 1,999 trials, many with annealing, varied the grains' slide and the boundary's number of atoms, in repeats of up to 2 coincidence cells, at the crystal's own composition. Most ran on the learned potential NEP89, and the learned potential PET-MAD ranked the best. The first two searches, which were independent, ended on the same energy. r²SCAN relaxed 4 candidates, and this is the lowest that ended soundly, or the simplest within 0.003 J/m² plus 0.7% of it. The cut is the weakest that the potential found in 723 trials, in the boundary's own repeat and a larger one. It tried flat and wavy cuts, and others from annealing which side each atom goes to, on a fitted count of broken bonds.", "lab_check": "Our energies of conducting compounds' boundaries have no lab check, as we found no usable measurement.", "our_tests": "These are of samples from all our crystals. Of 62 boundaries searched again, about three times as long and from other seeds, 4 fell by 3 to 5% in energy and no other by over 1%. In 30, grains 1.7 times as thick changed the energy by 1.3% on average (at most 6.5%), and the excess volume by 0.03 Å (10% of its mean). Relaxing 13 again, with no symmetry and the program's own tolerances and test for saddles, left 12 within 0.5%, while one grain of the other transformed. On six, VASP's r²SCAN was within 3% of our DFT code's in the work of separation, and in the energy within 4%, or 0.003 J/m² for a twin of 0.02.", "doubts": ["Its work of separation is an upper bound, as a larger repeat or a further search may find a weaker cut.", "Some of these results are doubtful; see the notes after them."], "geometry": {"relation": "The upper grain is the lower one turned by 180° about the boundary's normal.", "disorientation_deg": 53.1, "lower_grain's_directions": {"x": "[11-2]", "y": "[-152]"}, "r²SCAN_lattice_constants_A": [4.382, 4.382, 4.382], "in_series": ["twins by 180° on planes through [11-2], at 101.5° (twice the plane's angle to (1-10))"]}, "boundary_energy_J_m2": {"r²SCAN": 1.399, "PBEsol": 1.504, "RPBE": 1.255}, "work_of_separation_J_m2": {"r²SCAN": 2.94, "PBEsol": 3.47, "RPBE": 2.51}, "agreement": "The methods agree on the sign of the boundary's energy, and span 18% of r²SCAN's value. The methods agree on the sign of the work of separation, and span 33% of r²SCAN's value.", "r²SCAN_plain_faces": {"about": "r²SCAN relaxed the perfect crystal's slab, 14 Å thick or more and in its smallest repeat, at the flat cut on this plane that the potential found weakest. Where the grains' planes differ, it's the mean of their two slabs. They weren't rebuilt, and here lie well above the faces that the boundary's own cut leaves. The work to those faces is the work of that cleaving less the boundary's energy.", "work_of_cleaving_the_perfect_crystal_J_m2": 4.79, "work_of_separation_to_those_faces_J_m2": 3.39}, "r²SCAN_form": {"about": "A bond joins unlike atoms within 2.99 Å, so any between like atoms go uncounted. An atom is disturbed if its nearest shells, of twelve or more atoms, lie, as a root mean square, over a tenth of the shortest bond from their places in either grain. A hole's radius is the distance from its middle to the nearest nucleus. Counts are for one boundary.", "excess_volume_A3_per_A2": 0.32, "repeat_in_coincidence_cells": 1, "repeat's_area_A2": 42.9, "the_boundary's_plane_is": "no mirror or glide plane", "disturbed_atoms_per_nm2": 41.9, "net_bonds_missing_per_nm2": 14.0, "bonds_cut_in_separation_per_nm2": 23.3, "shortest_distances_A": {"bicrystal": {"Co–Co": 2.61, "Co–Si": 2.2, "Si–Si": 2.37}, "bulk": {"Co–Co": 2.7, "Co–Si": 2.29, "Si–Si": 2.71}}, "roomiest_hole's_radius_A": {"bicrystal": 1.96, "bulk": 1.79}}, "r²SCAN_sites": {"about": "The 11 most disturbed of the boundary's unlike sites, and then the bulk's.", "columns": ["element", "height_over_the_boundary_A", "in_each_repeat", "bonds", "shortest_bond_A", "mean_bond_A", "voronoi_volume_A3", "bader_charge_e", "moment_muB"], "rows": [["Co", 0.65, 2, 6, 2.2, 2.26, 10.5, -0.85, 0.05], ["Si", 0.58, 2, 7, 2.22, 2.46, 11.9, 0.4, -0.02], ["Si", 1.03, 2, 6, 2.2, 2.31, 11.7, 0.52, -0.03], ["Si", 1.67, 2, 6, 2.24, 2.29, 10.4, 0.49, -0.02], ["Co", 0.24, 2, 6, 2.24, 2.38, 11.9, -0.24, 0.79], ["Co", 1.79, 2, 6, 2.25, 2.32, 11.1, -0.54, 0.24], ["Si", 1.27, 2, 6, 2.26, 2.35, 11.3, 0.47, 0.0], ["Co", 2.35, 2, 7, 2.29, 2.35, 10.8, -0.48, 0.09], ["Co", 2.43, 2, 7, 2.3, 2.44, 11.5, -0.28, 0.64], ["Si", 3.25, 2, 7, 2.28, 2.34, 10.5, 0.51, -0.03], ["Co", 1.84, 2, 7, 2.3, 2.37, 10.8, -0.44, 0.31], ["Co", "bulk", null, 7, 2.29, 2.35, 10.5, -0.53, 0.0], ["Si", "bulk", null, 7, 2.29, 2.35, 10.6, 0.53, 0.0]]}, "r²SCAN_other_forms": [{"repeat_in_coincidence_cells": 1, "boundary_energy_J_m2": 1.438, "excess_volume_A3_per_A2": 0.32}, {"repeat_in_coincidence_cells": 2, "boundary_energy_J_m2": 1.536, "excess_volume_A3_per_A2": 0.4}], "r²SCAN_structure": {"about": "The relaxed bicrystal, in Cartesian Å. One boundary lies at z = 12.08, and the other at about 0.", "cell": [[8.946, -4.001, 0.0], [1.789, 4.001, 0.0], [0.0, 0.0, 24.156]], "atoms": ["Co 3.32 1.39 0.24", "Si 6.89 -1.01 0.58", "Co 1.71 3.46 0.65", "Si 5.50 1.82 1.03", "Si 1.14 1.36 1.27", "Si 7.63 -2.99 1.67", "Co 4.94 -0.40 1.79", "Co 2.24 -0.58 1.84", "Co 8.72 -1.10 2.35", "Co 7.13 0.99 2.43", "Si 3.51 1.20 2.61", "Si 1.98 3.35 2.96", "Si 6.55 -1.09 3.25", "Si 3.87 -1.37 3.51", "Co 1.38 1.18 3.73", "Co 7.63 -3.02 3.92", "Co 5.20 0.50 4.26", "Co 3.55 2.62 4.44", "Si 8.91 -1.24 4.65", "Si 7.34 0.96 4.87", "Si 2.98 0.53 5.24", "Si 0.31 0.21 5.51", "Co 6.74 -1.22 5.65", "Co 4.06 -1.41 5.81", "Co 1.61 2.09 6.26", "Co 8.91 0.21 6.42", "Si 5.32 0.37 6.57", "Si 3.77 2.58 6.84", "Si 8.34 -1.89 7.21", "Si 5.66 -2.18 7.43", "Co 3.16 0.39 7.64", "Co 0.49 0.21 7.82", "Co 6.97 -0.33 8.16", "Co 5.33 1.82 8.35", "Si 1.77 1.97 8.57", "Si 9.14 0.16 8.83", "Si 4.76 -0.29 9.12", "Si 2.13 -0.58 9.46", "Co 8.51 -2.02 9.65", "Co 5.89 -2.23 9.73", "Co 3.44 1.29 10.24", "Co 1.77 3.42 10.29", "Si 7.00 -0.31 10.41", "Si 5.62 1.76 10.81", "Si 1.27 1.31 11.05", "Co 5.02 -0.42 11.43", "Si 8.96 0.46 11.50", "Co 2.41 -0.60 11.84", "Co 7.42 -1.39 12.32", "Si 3.84 1.01 12.66", "Co 9.02 -3.46 12.73", "Si 5.24 -1.82 13.11", "Si 9.59 -1.36 13.35", "Si 3.11 2.99 13.75", "Co 5.79 0.40 13.87", "Co 8.49 0.58 13.91", "Co 2.01 1.10 14.43", "Co 3.60 -0.99 14.50", "Si 7.23 -1.20 14.69", "Si 8.76 -3.35 15.03", "Si 4.18 1.09 15.33", "Si 6.86 1.37 15.59", "Co 9.35 -1.18 15.80", "Co 3.10 3.02 16.00", "Co 5.54 -0.50 16.33", "Co 7.18 -2.62 16.52", "Si 1.83 1.24 16.73", "Si 3.39 -0.96 16.94", "Si 7.75 -0.53 17.32", "Si 10.43 -0.21 17.59", "Co 3.99 1.22 17.73", "Co 6.67 1.41 17.89", "Co 9.13 -2.09 18.34", "Co 1.83 -0.21 18.50", "Si 5.41 -0.37 18.65", "Si 6.96 -2.58 18.92", "Si 2.39 1.89 19.29", "Si 5.07 2.18 19.50", "Co 7.57 -0.39 19.72", "Co 10.25 -0.21 19.90", "Co 3.76 0.33 20.24", "Co 5.41 -1.82 20.43", "Si 8.97 -1.97 20.64", "Si 1.60 -0.16 20.90", "Si 5.98 0.29 21.20", "Si 8.60 0.58 21.54", "Co 2.23 2.02 21.73", "Co 4.84 2.23 21.81", "Co 7.29 -1.29 22.32", "Co 8.96 -3.42 22.37", "Si 3.73 0.31 22.49", "Si 5.11 -1.76 22.89", "Si 9.46 -1.31 23.12", "Co 5.72 0.42 23.51", "Si 1.77 -0.46 23.58", "Co 8.33 0.60 23.92"]}, "notes_on_the_results": {"doubts": ["r²SCAN gives this crystal's boundaries and faces moments that are weaker or absent in our other methods, and which may be its error. ", "In r²SCAN the bicrystal is spin-polarised.", "In r²SCAN and RPBE the cleaved cell is spin-polarised."]}, "run_times": ["search for the boundary's low forms, on the learned potential NEP89 (in LAMMPS) and the learned potential PET-MAD, 4 runs: 1,182 to 1,590 s each on 16 vCPUs (AMD EPYC).", "r²SCAN relaxation of the bulk, in our DFT code (8 atoms): 51 s on 16 vCPUs (AMD EPYC).", "r²SCAN relaxation of one form of the boundary, with single points of it and of the perfect crystal, in our DFT code, 3 runs (96 to 116 atoms): 301 to 586 s each on 16 vCPUs (AMD EPYC).", "r²SCAN relaxation of one form of the boundary, with single points of it and of the perfect crystal, in our DFT code, 5 runs (96 to 196 atoms): 375 to 4,067 s each on 32 vCPUs (AMD EPYC, Intel Xeon).", "r²SCAN single points of the bicrystal and the perfect crystal, in our DFT code (96 atoms): 4,445 s on 16 vCPUs (AMD EPYC).", "search for the weakest cut, on the learned potential PET-MAD, 3 runs (96 to 192 atoms): 127 to 153 s each on 16 vCPUs (AMD EPYC, Intel Xeon).", "r²SCAN relaxation and single point of the cleaved cell, in our DFT code, 4 runs (96 atoms): 2,377 to 8,218 s each on 32 vCPUs (AMD EPYC).", "r²SCAN single points of the bicrystal and the perfect crystal, in our DFT code, 3 runs (96 to 196 atoms): 1,777 to 6,911 s each on 32 vCPUs (AMD EPYC).", "search for the weakest cut, by annealing on broken bonds and then on the learned potential PET-MAD, 2 runs (96 to 192 atoms): 243 to 406 s each on 16 vCPUs (AMD EPYC).", "r²SCAN relaxation and single point of the cleaved cell, in our DFT code, 2 runs (64 to 96 atoms): 101 to 213 s each on one H100.", "PBEsol relaxation of the bulk, in our DFT code (8 atoms): 31 s on 16 vCPUs (AMD EPYC).", "PBEsol single points of the bicrystal and the perfect crystal, in our DFT code (96 atoms): 1,586 s on 16 vCPUs (Intel Xeon).", "PBEsol single point of the cleaved cell, in our DFT code (96 atoms): 42 s on one H100.", "RPBE relaxation of the bulk, in our DFT code (8 atoms): 30 s on 16 vCPUs (AMD EPYC).", "RPBE single points of the bicrystal and the perfect crystal, in our DFT code (96 atoms): 1,145 s on 16 vCPUs (AMD EPYC).", "RPBE single point of the cleaved cell, in our DFT code (96 atoms): 50 s on one H100.", "search for the perfect crystal's weakest flat cut, on the learned potential PET-MAD (64 atoms): 49 s on 8 vCPUs (AMD EPYC)."]}